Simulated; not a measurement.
{"formula": "Ac6CrGe2S14", "space_group": "P1", "property": "orbital make-up of the electronic states", "method": {"name": "r²SCAN+rVV10, with Löwdin's projections of the states", "program": "our DFT code", "known_error": "In our tests on 61 crystals, our DFT code and VASP agreed within 0.05 eV on a centre and 1 point on a share nine times in ten, but another choice of orbitals often changes a share by 10 to 60% of itself, and typically moves a centre by 0.1 eV, or by 0.3 for an early metal's d and 0.7 for a metal's p."}, "notes": ["Our DFT code projects the states on free atoms' orbitals, made orthogonal by Löwdin's method, and our own script averages over energy, so counts and shares are approximate.", "A shell's centre is the mean energy of the middle 80% of its filled states, over all its element's atoms, and its marks are the means around their 10% and 90% points. Its count includes its share of the bonds, so a formally empty shell has one too.", "Energies are from the valence-band top, and states are counted down to −12 eV, or −17 for Cr 3d, Ac 6d, Ge 4s, Ge 4p and S 3p. A shell may have gaps between its marks, so its centre is a mean and needn't be a level. Weight in a distant band can pull a mark far out, and the centre too.", "The shares of the highest filled and the lowest empty state are means over any states that are degenerate with them. Those within 0.3 eV can differ, since a flatter band nearby can outweigh that state.", "The rest of the states lies in shells that aren't named, such as most elements' outer s, or in no orbital, as between the atoms. Most metals' empty p shells aren't projected on, so their neighbours' counts and shares take in part of that weight.", "The d shell of Ac is wide enough to take in part of the neighbours' states, so its weight in the filled states can be too high.", "The f shell of Ac is empty in the free atom, so its count is mixed in from other states, and its weight in the filled states depends much on the projection.", "r²SCAN puts the empty f levels of Ac too low, so their share of the lowest empty states can be too high.", "The values leave out spin–orbit coupling.", "The remaining notes are on the crystal's structure and ground state.", "Without a U, the gap in r²SCAN+rVV10 of a compound with moments on an open d shell can be several times too narrow.", "r²SCAN+rVV10 can choose the wrong magnetic order, or give one to a crystal that really has none."], "caution": "The crystal's structure or ground state is in some doubt; see the notes after the results.", "values": {"filled_shells": {"Cr 3d": {"electrons_per_atom": 4.7, "centre_eV": -1.87, "lower_mark_eV": -4.1, "upper_mark_eV": -0.4}, "Ac 6d": {"electrons_per_atom": 1.8, "centre_eV": null, "lower_mark_eV": null, "upper_mark_eV": -2.4}, "Ac 5f": {"electrons_per_atom": 0.4, "centre_eV": -3.09, "lower_mark_eV": -5.1, "upper_mark_eV": -1.9}, "Ge 4s": {"electrons_per_atom": 1.2, "centre_eV": -11.28, "lower_mark_eV": -15.9, "upper_mark_eV": -8.1}, "Ge 4p": {"electrons_per_atom": 2.2, "centre_eV": null, "lower_mark_eV": null, "upper_mark_eV": -4.3}, "S 3p": {"electrons_per_atom": 4.6, "centre_eV": -3.37, "lower_mark_eV": -5.8, "upper_mark_eV": -2.1}}, "shares_within_0.3_eV_of_the_valence_band_top_percent": {"Cr 3d": 60, "S 3p": 29, "Ac 6d": 4, "Ac 5f": 2, "the rest": 4}, "shares_within_0.3_eV_of_the_conduction_band_bottom_percent": {"Cr 3d": 32, "Ac 6d": 23, "S 3p": 23, "Ge 4s": 9, "Ac 5f": 5, "Ge 4p": 1, "the rest": 8}, "shares_of_the_highest_filled_state_percent": {"Cr 3d": 59, "S 3p": 31, "Ac 6d": 4, "Ac 5f": 3, "the rest": 4}, "shares_of_the_lowest_empty_state_percent": {"Cr 3d": 41, "Ac 6d": 22, "S 3p": 20, "Ge 4s": 5, "Ac 5f": 3, "Ge 4p": 1, "the rest": 8}}, "structure": {"cell": {"a": 5.904, "b": 10.535, "c": 10.706, "alpha": 119.08, "beta": 90.53, "gamma": 90.08}, "sites": [["Cr", "1a", 0, 0, 0], ["Ac", "1a", 0.2585, 0.2358, 0.365], ["Ac", "1a", 0.2644, 0.6458, 0.8764], ["Ac", "1a", 0.2674, 0.1212, 0.7705], ["Ac", "1a", 0.7514, 0.3556, 0.1249], ["Ac", "1a", 0.7538, 0.8818, 0.2338], ["Ac", "1a", 0.7584, 0.763, 0.6371], ["Ge", "1a", 0.334, 0.6707, 0.3335], ["Ge", "1a", 0.8445, 0.3309, 0.6695], ["S", "1a", 0.2274, 0.2307, 0.0835], ["S", "1a", 0.2276, 0.9216, 0.1512], ["S", "1a", 0.2483, 0.8291, 0.7396], ["S", "1a", 0.4743, 0.5939, 0.1154], ["S", "1a", 0.4746, 0.3348, 0.6721], ["S", "1a", 0.4773, 0.8919, 0.4734], ["S", "1a", 0.4785, 0.5213, 0.4046], ["S", "1a", 0.7502, 0.1738, 0.2626], ["S", "1a", 0.7712, 0.0764, 0.8486], ["S", "1a", 0.7727, 0.77, 0.9215], ["S", "1a", 0.9648, 0.6661, 0.33], ["S", "1a", 0.9824, 0.1095, 0.5303], ["S", "1a", 0.9853, 0.4781, 0.595], ["S", "1a", 0.9864, 0.409, 0.8882]], "relaxed_in": "r²SCAN+rVV10", "starting_structure": "a guess, made by putting other elements into another crystal's structure, and relaxing or resizing it with learned potentials"}, "ground_state": {"method": "r²SCAN+rVV10", "program": "our DFT code", "energy_above_hull_meV_per_atom": 7, "magnetic_order": "antiferromagnetic"}, "notes_on_the_results": {"notes": ["Part of Ac 6d lies far down, among the s bands, which pull its lower mark down to −13.6 eV, and can pull its centre too, which comes out at −5.25 eV, so neither is given as a value.", "Part of Ge 4p lies far down, among the s bands, which pull its lower mark down to −14.0 eV, and can pull its centre too, which comes out at −7.68 eV, so neither is given as a value.", "The remaining notes are on the crystal's structure and ground state.", "The crystal's relaxation began in space group P3 with 23 atoms in the primitive cell, and didn't keep that symmetry."]}, "run_times": {"this_property": ["Our DFT code, r²SCAN+rVV10 single point with density of states (46 atoms, 36 k-points, 180-point k-mesh for the density of states, spin-polarised): 72 min on 16 vCPUs (Intel Xeon)."]}}